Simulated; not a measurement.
{"series": "Paramagnetic defects on a site of Ge in quartz-type GeO₂, at the charge 0", "what_changes": "what is there (a small v is a vacancy)", "about": "These values are gathered from the members' own records, and the series may have further members that aren't given here. A pair of members is compared in the methods that have both. The methods disagree on it if two put it in opposite orders, each by more than any stated margin, and it's otherwise too close to tell if one is within that margin. Signs are counted likewise. A percentage is null where the mean size is within the margin. Agreement between methods doesn't show that they're right.", "quantities": [{"quantity": "the principal hyperfine coupling of ⁷³Ge, for the shell and along the axis where it's largest in HSE06, in MHz", "methods_and_checks": ["These are calculated by DFT in VASP, in HSE06, a dielectric-dependent PBE0, r²SCAN and PBEsol, all at HSE06's static structure, with no spin–orbit coupling. Even in the hybrids, a small isotropic part can be off by tens of per cent or more for that reason, as each record's tests on radicals show. Each cell has one k-point. For the same spin density a coupling goes as 1/S. Against measured couplings, HSE06's median error in size was 7% for nuclei other than transition-metal guests' own, which passed our check, and 39% for those, which missed it: d³ and d⁵ ions were too small, and the d⁷ and d⁸ ions of Co, Ni and Cu too large."], "members": [{"member": "Al_Ge, S = 1/2", "HSE06": 15.2, "DD-PBE0": 15.9, "r²SCAN": 14.5, "PBEsol": 12.0}, {"member": "B_Ge, S = 1/2", "HSE06": 24.8, "DD-PBE0": 25.4, "r²SCAN": 25.1, "PBEsol": 24.9}, {"member": "Y_Ge, S = 1/2", "note": "perhaps not the lowest state", "HSE06": 21.1, "DD-PBE0": 21.7, "r²SCAN": 20.9, "PBEsol": 19.0}], "agreement": {"margin": 1.0, "all methods": {"on_each_member's_sign": {"agree": 3, "disagree": 0}, "on_each_pair's_order": {"agree": 3, "disagree": 0}}, "DD-PBE0 against HSE06": {"on_each_member's_sign": {"agree": 3, "disagree": 0}, "on_each_pair's_order": {"agree": 3, "disagree": 0}, "mean_difference": 0.633, "mean_absolute_difference_as_percent_of_the_mean_size": 3.1, "mean_absolute_difference_in_changes_between_members_as_percent_of_their_mean_size": 1.0}, "r²SCAN against HSE06": {"on_each_member's_sign": {"agree": 3, "disagree": 0}, "on_each_pair's_order": {"agree": 3, "disagree": 0}, "mean_difference": -0.2, "mean_absolute_difference_as_percent_of_the_mean_size": 2.0, "mean_absolute_difference_in_changes_between_members_as_percent_of_their_mean_size": 10.4}, "PBEsol against HSE06": {"on_each_member's_sign": {"agree": 3, "disagree": 0}, "on_each_pair's_order": {"agree": 3, "disagree": 0}, "mean_difference": -1.73, "mean_absolute_difference_as_percent_of_the_mean_size": 8.8, "mean_absolute_difference_in_changes_between_members_as_percent_of_their_mean_size": 34.4}}}, {"quantity": "the principal hyperfine coupling of ¹⁷O, for the shell and along the axis where it's largest in HSE06, in MHz", "methods_and_checks": ["These are calculated by DFT in VASP, in HSE06, a dielectric-dependent PBE0, r²SCAN and PBEsol, all at HSE06's static structure, with no spin–orbit coupling. Even in the hybrids, a small isotropic part can be off by tens of per cent or more for that reason, as each record's tests on radicals show. Each cell has one k-point. For the same spin density a coupling goes as 1/S. Against measured couplings, HSE06's median error in size was 7% for nuclei other than transition-metal guests' own, which passed our check, and 39% for those, which missed it: d³ and d⁵ ions were too small, and the d⁷ and d⁸ ions of Co, Ni and Cu too large."], "members": [{"member": "Al_Ge, S = 1/2", "HSE06": -290.0, "DD-PBE0": -319.0, "r²SCAN": -284.0, "PBEsol": -179.0}, {"member": "B_Ge, S = 1/2", "HSE06": -312.0, "DD-PBE0": -320.0, "r²SCAN": -365.0, "PBEsol": -268.0}, {"member": "Y_Ge, S = 1/2", "note": "perhaps not the lowest state", "HSE06": -314.0, "DD-PBE0": -327.0, "r²SCAN": -347.0, "PBEsol": -228.0}], "agreement": {"margin": 1.0, "all methods": {"on_each_member's_sign": {"agree": 3, "disagree": 0}, "on_each_pair's_order": {"agree": 1, "disagree": 1, "too_close_to_tell": 1}}, "DD-PBE0 against HSE06": {"on_each_member's_sign": {"agree": 3, "disagree": 0}, "on_each_pair's_order": {"agree": 2, "disagree": 0, "too_close_to_tell": 1}, "mean_difference": -16.7, "mean_absolute_difference_as_percent_of_the_mean_size": 5.5, "mean_absolute_difference_in_changes_between_members_as_percent_of_their_mean_size": 87.5}, "r²SCAN against HSE06": {"on_each_member's_sign": {"agree": 3, "disagree": 0}, "on_each_pair's_order": {"agree": 2, "disagree": 1}, "mean_difference": -26.7, "mean_absolute_difference_as_percent_of_the_mean_size": 10.0, "mean_absolute_difference_in_changes_between_members_as_percent_of_their_mean_size": 245.8}, "PBEsol against HSE06": {"on_each_member's_sign": {"agree": 3, "disagree": 0}, "on_each_pair's_order": {"agree": 2, "disagree": 1}, "mean_difference": 80.3, "mean_absolute_difference_as_percent_of_the_mean_size": 26.3, "mean_absolute_difference_in_changes_between_members_as_percent_of_their_mean_size": 279.2}}}]}